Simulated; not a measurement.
{"series": "Ti clusters on Ag(111)", "what_changes": "the number of atoms", "about": "These values are gathered from the members' own records, and the series may have further members that aren't given here. A pair of members is compared in the methods that have both. The methods disagree on it if two put it in opposite orders, each by more than any stated margin, and it's otherwise too close to tell if one is within that margin. Signs are counted likewise. A percentage is null where the mean size is within the margin. Agreement between methods doesn't show that they're right.", "quantities": [{"quantity": "binding of the last atom, against a lone adatom, in eV", "methods_and_checks": ["Slab DFT in our DFT code, on the lowest flat and heaped clusters that a search with learned potentials and DFT found. Each semilocal method relaxed those, and any hybrid's or VASP's values are single points. A positive binding is a gain. One that breaks or much stretches a bond of the slab counts as reacted, and is used only where no other was found, or where most clusters react. A cluster is heaped if an atom sits on top of others, or stands over 1.2 Å above one and clearly further from the slab, so an upright one counts. Any other is called flat, and can be tilted, puckered or even three-dimensional. Either may be a saddle. This method missed our own marks against measurements. In r²SCAN+rVV10, dimers' binding on metals had a median error of 47% (0.09 eV; always guessing the measured median gives 34%), too strong in 6 of 14, with the right sign in 10 of 11 changes over 0.1 eV. Lone atoms' binding, nearly all on metals, had a median error of 26% (0.53 eV; always guessing the measured median gives 15%), too strong in 21 of 26, with the right sign in 48 of 62 changes over 0.1 eV. Whether the flat cluster of six is the lower gave the observed wetting in 50 of 59 pairs, and wrongly said 'wets' in 9 and 'does not wet' in 0, while guessing that metals alone are wetted gets 50. No nitride, silica or passivated face was among these. The search can miss a form's lowest cluster, and the slab, its mesh or a sheet's cell can be too small. A search of twice the effort from another seed, on 25 random pairs whose surface mostly stays intact, ended over 0.1 eV lower for 8 of 129 structures and as much higher for 1 (by at most 1.2 eV, or 11% of that one's binding against free atoms). It found 6 forms that the first hadn't, and missed 3. With a denser mesh (and a metal one layer thicker) or a wider sheet, the binding per atom of 12 clusters of four against free atoms moved by at most 0.09 eV (2%). Heaped less flat moved by at most 0.11 eV (10% of its mean size), but for one case whose new search missed the lowest heap, by 2.0 eV."], "members": [{"member": "2 atoms", "r²SCAN+rVV10": 0.68, "RPBE": 1.24, "PBEsol": 1.49}, {"member": "3 atoms", "r²SCAN+rVV10": 1.54, "RPBE": 1.8, "PBEsol": 1.72}, {"member": "4 atoms", "r²SCAN+rVV10": 0.96, "RPBE": 1.31, "PBEsol": 1.55}, {"member": "5 atoms", "r²SCAN+rVV10": 1.34, "RPBE": 1.83, "PBEsol": 1.59}, {"member": "6 atoms", "note": "A reacted structure lies 1.1 eV lower in r²SCAN+rVV10. Its own record lists doubts.", "r²SCAN+rVV10": 1.45, "RPBE": 1.71, "PBEsol": 1.9}], "agreement": {"margin": 0.05, "all methods": {"on_each_member's_sign": {"agree": 5, "disagree": 0}, "on_each_pair's_order": {"agree": 6, "disagree": 2, "too_close_to_tell": 2}}, "RPBE against r²SCAN+rVV10": {"on_each_member's_sign": {"agree": 5, "disagree": 0}, "on_each_pair's_order": {"agree": 8, "disagree": 1, "too_close_to_tell": 1}, "mean_difference": 0.384, "mean_absolute_difference_as_percent_of_the_mean_size": 32.2, "mean_absolute_difference_in_changes_between_members_as_percent_of_their_mean_size": 37.6}, "PBEsol against r²SCAN+rVV10": {"on_each_member's_sign": {"agree": 5, "disagree": 0}, "on_each_pair's_order": {"agree": 8, "disagree": 1, "too_close_to_tell": 1}, "mean_difference": 0.456, "mean_absolute_difference_as_percent_of_the_mean_size": 38.2, "mean_absolute_difference_in_changes_between_members_as_percent_of_their_mean_size": 72.4}}}, {"quantity": "energy per atom over the bulk metal, in eV", "methods_and_checks": ["Slab DFT in our DFT code, on the lowest flat and heaped clusters that a search with learned potentials and DFT found. Each semilocal method relaxed those, and any hybrid's or VASP's values are single points. A positive binding is a gain. One that breaks or much stretches a bond of the slab counts as reacted, and is used only where no other was found, or where most clusters react. A cluster is heaped if an atom sits on top of others, or stands over 1.2 Å above one and clearly further from the slab, so an upright one counts. Any other is called flat, and can be tilted, puckered or even three-dimensional. Either may be a saddle. This method missed our own marks against measurements. In r²SCAN+rVV10, dimers' binding on metals had a median error of 47% (0.09 eV; always guessing the measured median gives 34%), too strong in 6 of 14, with the right sign in 10 of 11 changes over 0.1 eV. Lone atoms' binding, nearly all on metals, had a median error of 26% (0.53 eV; always guessing the measured median gives 15%), too strong in 21 of 26, with the right sign in 48 of 62 changes over 0.1 eV. Whether the flat cluster of six is the lower gave the observed wetting in 50 of 59 pairs, and wrongly said 'wets' in 9 and 'does not wet' in 0, while guessing that metals alone are wetted gets 50. No nitride, silica or passivated face was among these. The search can miss a form's lowest cluster, and the slab, its mesh or a sheet's cell can be too small. A search of twice the effort from another seed, on 25 random pairs whose surface mostly stays intact, ended over 0.1 eV lower for 8 of 129 structures and as much higher for 1 (by at most 1.2 eV, or 11% of that one's binding against free atoms). It found 6 forms that the first hadn't, and missed 3. With a denser mesh (and a metal one layer thicker) or a wider sheet, the binding per atom of 12 clusters of four against free atoms moved by at most 0.09 eV (2%). Heaped less flat moved by at most 0.11 eV (10% of its mean size), but for one case whose new search missed the lowest heap, by 2.0 eV."], "members": [{"member": "2 atoms", "r²SCAN+rVV10": 1.99, "RPBE": 2.04, "PBEsol": 1.99}, {"member": "3 atoms", "r²SCAN+rVV10": 1.59, "RPBE": 1.65, "PBEsol": 1.66}, {"member": "4 atoms", "r²SCAN+rVV10": 1.53, "RPBE": 1.57, "PBEsol": 1.55}, {"member": "5 atoms", "r²SCAN+rVV10": 1.42, "RPBE": 1.43, "PBEsol": 1.46}, {"member": "6 atoms", "note": "A reacted structure lies 1.1 eV lower in r²SCAN+rVV10. Its own record lists doubts.", "r²SCAN+rVV10": 1.33, "RPBE": 1.35, "PBEsol": 1.36}], "agreement": {"margin": 0.04, "all methods": {"on_each_member's_sign": {"agree": 5, "disagree": 0}, "on_each_pair's_order": {"agree": 10, "disagree": 0}}, "RPBE against r²SCAN+rVV10": {"on_each_member's_sign": {"agree": 5, "disagree": 0}, "on_each_pair's_order": {"agree": 10, "disagree": 0}, "mean_difference": 0.036, "mean_absolute_difference_as_percent_of_the_mean_size": 2.3, "mean_absolute_difference_in_changes_between_members_as_percent_of_their_mean_size": 8.7}, "PBEsol against r²SCAN+rVV10": {"on_each_member's_sign": {"agree": 5, "disagree": 0}, "on_each_pair's_order": {"agree": 10, "disagree": 0}, "mean_difference": 0.032, "mean_absolute_difference_as_percent_of_the_mean_size": 2.0, "mean_absolute_difference_in_changes_between_members_as_percent_of_their_mean_size": 10.7}}}, {"quantity": "heaped less flat, for the whole cluster (positive if flat is lower), in eV", "methods_and_checks": ["Slab DFT in our DFT code, on the lowest flat and heaped clusters that a search with learned potentials and DFT found. Each semilocal method relaxed those, and any hybrid's or VASP's values are single points. A positive binding is a gain. One that breaks or much stretches a bond of the slab counts as reacted, and is used only where no other was found, or where most clusters react. A cluster is heaped if an atom sits on top of others, or stands over 1.2 Å above one and clearly further from the slab, so an upright one counts. Any other is called flat, and can be tilted, puckered or even three-dimensional. Either may be a saddle. This method missed our own marks against measurements. In r²SCAN+rVV10, dimers' binding on metals had a median error of 47% (0.09 eV; always guessing the measured median gives 34%), too strong in 6 of 14, with the right sign in 10 of 11 changes over 0.1 eV. Lone atoms' binding, nearly all on metals, had a median error of 26% (0.53 eV; always guessing the measured median gives 15%), too strong in 21 of 26, with the right sign in 48 of 62 changes over 0.1 eV. Whether the flat cluster of six is the lower gave the observed wetting in 50 of 59 pairs, and wrongly said 'wets' in 9 and 'does not wet' in 0, while guessing that metals alone are wetted gets 50. No nitride, silica or passivated face was among these. The search can miss a form's lowest cluster, and the slab, its mesh or a sheet's cell can be too small. A search of twice the effort from another seed, on 25 random pairs whose surface mostly stays intact, ended over 0.1 eV lower for 8 of 129 structures and as much higher for 1 (by at most 1.2 eV, or 11% of that one's binding against free atoms). It found 6 forms that the first hadn't, and missed 3. With a denser mesh (and a metal one layer thicker) or a wider sheet, the binding per atom of 12 clusters of four against free atoms moved by at most 0.09 eV (2%). Heaped less flat moved by at most 0.11 eV (10% of its mean size), but for one case whose new search missed the lowest heap, by 2.0 eV."], "members": [{"member": "4 atoms", "r²SCAN+rVV10": 0.36, "RPBE": 0.02, "PBEsol": 0.47}, {"member": "5 atoms", "r²SCAN+rVV10": -0.32, "RPBE": -0.51, "PBEsol": -0.2}, {"member": "6 atoms", "note": "A reacted structure lies 1.1 eV lower in r²SCAN+rVV10. Its own record lists doubts.", "r²SCAN+rVV10": -0.61, "RPBE": -0.83, "PBEsol": -0.47}], "agreement": {"margin": 0.05, "all methods": {"on_each_member's_sign": {"agree": 2, "disagree": 0, "too_close_to_tell": 1}, "on_each_pair's_order": {"agree": 3, "disagree": 0}}, "RPBE against r²SCAN+rVV10": {"on_each_member's_sign": {"agree": 2, "disagree": 0, "too_close_to_tell": 1}, "on_each_pair's_order": {"agree": 3, "disagree": 0}, "mean_difference": -0.25, "mean_absolute_difference_as_percent_of_the_mean_size": 58.1, "mean_absolute_difference_in_changes_between_members_as_percent_of_their_mean_size": 15.5}, "PBEsol against r²SCAN+rVV10": {"on_each_member's_sign": {"agree": 3, "disagree": 0}, "on_each_pair's_order": {"agree": 3, "disagree": 0}, "mean_difference": 0.123, "mean_absolute_difference_as_percent_of_the_mean_size": 28.7, "mean_absolute_difference_in_changes_between_members_as_percent_of_their_mean_size": 3.1}}}]}